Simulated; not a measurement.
{"reaction": "Zn(C2H5)2 + OH → Zn(CH3CH)(C2H5) + H2O", "what": "Abstraction in the gas: OH takes H from C.", "about": "One reaction of two uncharged molecules in the gas. The first is a precursor for atomic layer or chemical vapour deposition, a fragment of one or the product of its earlier exchanges, and the other a co-reactant, etchant, by-product or radical that it may meet. Such reactions run where doses overlap, and are only analogues of those on a surface. The reaction was listed by rule, so the same pair may react faster in another way, and its molecules may never have been made. Each is taken as a monomer, though some, such as BH3 and many of Al's, dimerise. Formulas show which atoms are joined, and no multiple bonds.", "method": {"program": "PySCF 2.15.1, in Gaussian basis sets with density fitting. Elements beyond Kr have scalar-relativistic core potentials, and lighter ones no relativity.", "search": "The learned potential OrbMol-v2 searched each molecule's shapes, conformers and spins. It sought the path from random guesses with the bonds half made, and by drawing the free molecules together, and followed each saddle down on both sides. Isomers of one complex are taken to interconvert freely.", "structures": "The lowest few forms of each molecule and the lowest path's saddles were relaxed in ωB97X-D3(BJ), in def2-TZVP with def2-SVP on C and H. So were that path's intermediates, and the reactants' complex and the deepest one where the potential binds them by over 34 kJ/mol, in one whole spin. That functional also gave the harmonic vibrations (by finite differences), the dipoles, the Mayer bond orders and the Hirshfeld charges, whose free atoms are spherical, spin-restricted Hartree–Fock ones.", "energies": "Single points on those structures in def2-TZVPD, with no counterpoise correction. ωB97M-V is the main method, and each molecule has the spin that is lowest in it. Open shells are unrestricted, and so is a singlet saddle, pair's complex or molecule with a partly filled d shell, where ωB97X-D3(BJ) finds that lower. Those states were tested for stability only in that functional, from which the others start. The d⁰ molecules of Cr, Ru and Os were tested too, unless a doubt says otherwise, but are taken as open shells only where all four functionals prefer that by 8 kJ/mol or more, since exact exchange favours it. Other singlet molecules are restricted and untested. r²SCAN has no exact exchange, and usually puts barriers too low. Spin–orbit coupling is left out, but for the levels of free O, OH and halogen atoms, which are from separate first-order PBE0 runs in our DFT code.", "CCSD(T)": "On restricted Hartree–Fock orbitals with a frozen core, in def2-TZVPP, plus MP2's change on going to def2-QZVPP. It isn't extrapolated to a complete basis. Transition metals' outer s and p shells, and the d shells of Ga to Br and In to I, are correlated in these valence bases with no counterpoise correction, which overbinds their saddles and complexes (by up to 26 kJ/mol, or 39%, in a few tests in MP2).", "thermal_terms": "Ideal gases at 1 bar, of rigid rotors with unscaled harmonic vibrations, each in one conformer. The entropy of modes under about 100 cm⁻¹ is damped by Grimme's formula. All the methods share these terms.", "rates": "Transition-state theory from the free reactants over each saddle, with Eckart's tunnelling. That is in series with their meeting, as hard spheres 5 Å across, and with the products' parting, by detailed balance with such a meeting (or for a single product, with its falling apart at kT/h). They're forward rates, in the limit of high pressure, with any complex in a steady state. An error of 10 kJ/mol changes one eightfold at 300 °C. The shared entropies' error can be tenfold too, and isn't in the spread."}, "known_errors": ["Against measurements on small molecules, ωB97M-V missed three of our five marks. Its reaction enthalpies are off by 7 kJ/mol on average (8%) in 27 cases with no transition metal, which passed, and by 20 (24%) in 14 with one, which missed. Its 16 rates of abstraction are off threefold on average, which passed. Its 12 other rates are off twentyfold, and their changes between like cases by 106%, which missed. The worst are its only two of transition metals: Ti(NMe2)4 with NH3 is ten million times too slow, for no known reason, and Fe(CO)4 with H2, which changes spin, 20,000 times too fast. Its 20 activation energies are off by 7 kJ/mol (42%), which missed. In that order CCSD(T), which lacks that Ti case, is off by 6%, 16%, elevenfold, eightfold and 21%. Four more cases have no calculated rate. Nearly all the rates are of silanes and germanes, and none is of Mo, W, Ru, Rh or Ir, nor of an exchange between centres, a silylation, an addition to an oxo or a transfer of O.", "In 47 random cases with a rate, most of them small, a separate search from other random starts gave one over ten times higher in 1 (2%), by 300,000 times, and over ten times lower in 2.", "DFT refines only the potential's lowest saddle for a stage, unless that fails. "], "molecules": {"Zn(C2H5)2": {"spin": "singlet", "reacting_bonds": ["C–H 1.11 Å, order 0.94"], "charges_e": ["Zn +0.48", "C -0.26"], "dipole_D": 0.13, "symmetry_number": 2}, "OH": {"spin": "doublet", "dipole_D": 1.75, "symmetry_number": 1}, "Zn(CH3CH)(C2H5)": {"spin": "doublet", "charges_e": ["Zn +0.45"], "dipole_D": 0.43, "symmetry_number": 1}, "H2O": {"spin": "singlet", "reacting_bonds": ["O–H 0.96 Å, order 1.00"], "dipole_D": 2.05, "symmetry_number": 2}}, "reaction_enthalpy_at_298_K_kJ_mol": {"ωB97M-V": -93.4, "PW6B95-D3(BJ)": -92.9, "PBE0-D3(BJ)": -94.7, "r²SCAN-D4": -102.0, "CCSD(T)": -95.7, "range": "9.1 kJ/mol, 10% of their mean size", "signs": "agree"}, "of_which_zero_point_kJ_mol": -1.4, "reaction_entropy_at_298_K_J_mol_K": 22.1, "ωB97M-V_reaction_free_energy_at_1_bar_kJ_mol": {"100 °C": -101.6, "200 °C": -103.7, "300 °C": -105.9, "400 °C": -108.0}, "paths": [{"whole_spin": "doublet", "tries": 224, "path": "The lowest found. A lower one may exist.", "stages": [{"saddle_between": "the reactants' complex and the products' complex, by descents on the potential, whose saddle is like this one", "imaginary_mode_cm-1": "1420i", "enthalpy_over_the_free_reactants_at_298_K_kJ_mol": {"ωB97M-V": -50.3, "PW6B95-D3(BJ)": -53.3, "PBE0-D3(BJ)": -60.9, "r²SCAN-D4": -77.4, "CCSD(T)": -53.7, "range": "27.1 kJ/mol, 46% of their mean size", "signs": "agree"}, "of_which_zero_point_kJ_mol": -5.8, "entropy_at_298_K_J_mol_K": -131.7, "parting": ["C–H 1.40 Å, order 0.48"], "forming": ["O–H 1.25 Å, order 0.42"], "other_bonds_between_the_two": ["Zn–O 2.03 Å, order 0.44"], "charge_on_the_first_reactants_atoms_e": 0.22, "spin_on_them": 0.95, "structure_Å": "Zn 0.00 0.00 0.00; C 1.84 -0.31 0.60; H 2.51 -0.12 -0.26; H 1.94 -1.39 0.81; C 2.28 0.51 1.82; H 3.32 0.29 2.12; H 1.64 0.32 2.69; H 2.23 1.60 1.62; C -1.94 0.74 0.60; H -1.81 0.16 -0.67; H -2.43 0.15 1.39; C -2.25 2.20 0.68; H -1.79 2.79 -0.12; H -3.35 2.38 0.64; H -1.92 2.63 1.65; O -1.15 -0.25 -1.65; H -1.39 -1.09 -2.06"}], "lowest_complexes_found": [{"what": "the reactants' complex", "enthalpy_over_the_free_reactants_at_298_K_kJ_mol": {"ωB97M-V": -169.3, "PW6B95-D3(BJ)": -172.0, "PBE0-D3(BJ)": -169.2, "r²SCAN-D4": -189.1, "range": "19.9 kJ/mol, 11% of their mean size", "signs": "agree"}, "entropy_at_298_K_J_mol_K": -119.1, "parting": ["C–H 1.10 Å, order 0.95"], "forming": ["O–H 2.80 Å, order 0.00"], "other_bonds_between_the_two": ["Zn–O 1.80 Å, order 0.94"], "charge_on_the_first_reactants_atoms_e": 0.35, "spin_on_them": 0.99}]}], "rates": {"°C": [100, 200, 300, 400], "log10_rate_constant_cm3_per_molecule_and_s": {"ωB97M-V": [-9.2, -9.2, -9.2, -9.3], "PW6B95-D3(BJ)": [-9.2, -9.2, -9.2, -9.3], "PBE0-D3(BJ)": [-9.2, -9.2, -9.2, -9.2], "r²SCAN-D4": [-9.2, -9.2, -9.2, -9.1], "CCSD(T)": [-9.2, -9.2, -9.2, -9.3], "range": [0.0, 0.0, 0.0, 0.2]}, "ωB97M-V_log10_chance_per_collision": [0.0, 0.0, -0.1, -0.2], "ωB97M-V_limited_at_300_°C_by": "the reactants' meeting, so this is only a ceiling, and the need to line up can make the real rate far lower", "ωB97M-V_tunnelling_factor_at_the_highest_saddle": [1.0, 1.0, 1.0, 1.0]}, "doubts": ["Some of these results are doubtful; see the notes after them."], "notes_on_the_results": {"doubts": ["Its highest saddle lies below the free reactants in electronic energy, where transition-state theory overstates the rate. No barrier was sought on the way into the complex before it."]}, "run_times": ["search over shapes, conformers and spins, with the learned potential OrbMol-v2, 4 runs (2 to 15 atoms): 9 to 31 s each on 4 vCPUs (AMD EPYC, Intel Xeon).", "ωB97X-D3(BJ) relaxations and vibrations, and single points in four functionals, in PySCF (15 atoms): 303 s on 8 vCPUs (AMD EPYC).", "ωB97X-D3(BJ) relaxations and vibrations, and single points in four functionals, in PySCF, 3 runs (2 to 14 atoms): 7 to 887 s each on 4 vCPUs (AMD EPYC, Intel Xeon).", "search for a reaction's path, with the learned potential OrbMol-v2, 2 runs (17 atoms): 534 to 627 s each on 16 vCPUs (AMD EPYC).", "ωB97X-D3(BJ) saddle search and vibrations, and single points in four functionals, in PySCF (17 atoms): 909 s on 8 vCPUs (AMD EPYC).", "ωB97X-D3(BJ) relaxation of a complex, its vibrations, and single points in four functionals, in PySCF (17 atoms): 1,043 s on 8 vCPUs (AMD EPYC).", "CCSD(T) in a triple-zeta basis, and MP2 in that and a quadruple-zeta one, in PySCF, 2 runs (14 to 17 atoms): 5,420 to 17,281 s each on 32 vCPUs (AMD EPYC).", "CCSD(T) in a triple-zeta basis, and MP2 in that and a quadruple-zeta one, in PySCF (15 atoms): 1,568 s on 16 vCPUs (AMD EPYC).", "CCSD(T) in a triple-zeta basis, and MP2 in that and a quadruple-zeta one, in PySCF, 2 runs (2 to 3 atoms): 5 s each on 4 vCPUs (AMD EPYC)."]}